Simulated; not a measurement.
{"formula": "SnTa3(PO4)6", "space_group": "R3", "property": "effective masses", "method": {"name": "r²SCAN without spin–orbit coupling or phonons, as the bare bands' conductivity masses, averaged over each edge's carriers at 300 K", "program": "The DFT code and BoltzTraP2 26.3.1", "known_error": "We have no test on magnets or on bands as narrow as its electrons' and holes', whose masses depend strongly on the functional, and whose real carriers often hop as small polarons."}, "notes": ["A carrier's mass is the harmonic mean over directions.", "The distance to the next band is the least at one k-point, among the states within 0.1 eV of the edge.", "A density-of-states mass is that of one band with both spins which would hold as many carriers.", "Spin–orbit coupling on its heavy atoms can change the masses markedly.", "The moments are held in their order, which a real crystal may have lost at 300 K. Another order, even of nearly the same energy, can halve or double a heavy mass.", "Coordinates of k are in the reciprocal axes of the conventional cell.", "The remaining notes are on the crystal's structure and ground state.", "The magnetic orders were compared without spin–orbit coupling, which is strong on Ta, and can change which is lowest.", "r²SCAN can choose the wrong magnetic order, or give one to a crystal that really has none."], "caution": "Some of these results are doubtful; see the notes after them.", "structure": {"cell": {"a": 8.702, "c": 22.167}, "sites": [["Sn", "3a", 0, 0, -0.0007], ["Ta", "3a", 0, 0, 0.2152], ["Ta", "3a", 0, 0, 0.4995], ["Ta", "3a", 0, 0, 0.7137], ["P", "9b", 0.0016, 0.2872, 0.6076], ["P", "9b", 0.005, 0.7203, 0.1052], ["O", "9b", 0.0098, 0.1889, 0.5512], ["O", "9b", 0.0098, 0.1899, 0.2649], ["O", "9b", 0.0474, 0.8342, 0.7628], ["O", "9b", 0.0597, 0.8439, 0.0511], ["O", "9b", 0.1547, 0.6788, 0.1163], ["O", "9b", 0.1586, 0.6807, 0.8287], ["O", "9b", 0.1629, 0.4559, 0.3299], ["O", "9b", 0.1767, 0.4593, 0.6121]], "relaxed_in": "r²SCAN", "starting_structure": "a guess, made by putting other elements into another crystal's structure, and relaxing or resizing it with learned potentials"}, "values": {"electron_mass_mₑ": 3.4, "electron_masses_by_direction_mₑ": {"in the ab plane": 3.3, "along c": 3.7}, "electron_density_of_states_mass_mₑ": 5.1, "effective_density_of_conduction_states_at_300_K_per_cm3": 2.9e+20, "conduction_bottom_at": "zone-boundary point k = (0, 0.5, 1)", "distance_to_the_next_conduction_band_of_its_spin_eV": 0.04, "distance_to_the_conduction_bottom_of_the_other_spin_eV": 0.1, "hole_mass_mₑ": 8.9, "hole_masses_by_direction_mₑ": {"in the ab plane": 12, "along c": 6.2}, "hole_density_of_states_mass_mₑ": 8.2, "effective_density_of_valence_states_at_300_K_per_cm3": 5.9e+20, "valence_top_at": "near k = (0.39, −0.17, 0.06)", "distance_to_the_next_valence_band_of_its_spin_eV": "over 3", "distance_to_the_valence_top_of_the_other_spin_eV": "over 3"}, "ground_state": {"method": "r²SCAN", "program": "dft", "energy_above_hull_meV_per_atom": 3, "magnetic_order": "ferromagnetic", "kind_of_order_is_decided_in_this_method": false}, "notes_on_the_results": {"notes": ["Holes, whose edge lies at a point near k = (0.39, −0.17, 0.06): 11.5 mₑ in the ab plane and 6.15 along c, with a harmonic mean of 8.90. Their density-of-states mass, that of one band with both spins which would hold as many carriers as all their valleys do, is 8.21 mₑ. At the edge's own wavevector, the next band of its spin lies 4.46 eV lower. Among the states within 0.1 eV of the edge, that vertical distance falls to about 4.34 eV. The other spin's edge lies about 4.42 eV lower.", "HSE06 puts the valence top at zone-boundary point k = (0.5, 0, 0.5), so the holes' masses may differ from these.", "The gap of these bands, 0.16 eV, is well under HSE06's, 0.85, but HSE06 can overstate the gaps of such compounds, so either may be the nearer.", "The real crystal may be a metal, without these band edges.", "The remaining notes are on the crystal's structure and ground state.", "The magnetic order is undecided, since the lowest states are too close to rank with confidence.", "Without a U, the gap in r²SCAN of a compound with moments on an open d shell can be several times too narrow."]}, "run_times": {"this_property": ["r²SCAN single point with band energies, 6 runs (34 atoms, 98 k-points, spin-polarised): from 46 s (bands at 2 k-points) to 6.0 min (bands at 320 k-points) on 16 vCPUs (AMD EPYC), summing to 19 min.", "BoltzTraP2, band interpolation and Boltzmann transport (34 atoms, 11 bands, 391 irreducible k-points): 6 s on 4 vCPUs (AMD EPYC).", "Together these used 5.2 vCPU-hours."]}}